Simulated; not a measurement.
{"material": "P-3m1 BaMg₂As₂(0001) on P4₂/mnm MgF₂(100)", "family": "junctions of semiconductors and insulators", "design": {"substrate": "MgF2", "film": "BaMg2As2", "fit": 1}, "method": "One abrupt interface between two stoichiometric slabs in vacuum, at 0 K, with the film strained to the substrate. Indices are on the axes of each space group's standard setting. Each crystal was relaxed beforehand in r²SCAN+rVV10 in VASP. The learned potential PET-MAD ranked its faces and endings, and with D3 chose the arrangement, and but for magnetic metals and some other magnets set the film's thinning and inner displacements and each slab's far face, which DFT holds as they are. r²SCAN+rVV10 in our DFT code (PAW, 480 eV, dipole correction) relaxed up to 6 Å on each side of the interface, and the same atoms of each slab alone, for up to three pairs of endings. The values are those of the pair with the highest work of separation less the cost of its two cuts, which is the potential's less what the bare slabs gain in DFT. Band edges are those of the unstrained bulk crystals in HSE06, plus any spin–orbit shift from r²SCAN in VASP, lined up by the atoms' potentials in each slab's middle, and followed to the interface along any field there.", "check_against_measurements": {"summary": "The valence offsets were compared with published measurements on 103 pairs, whatever face was measured, and the conduction offsets on 40, many of them derived from measured gaps. They were 0.91 and 0.93 eV off (root mean square). Half of the valence offsets were within 0.38 eV, but 19 missed by over 1 eV, and the worst by 3.9 eV. Sorted afterwards, those with a face that is said to be made neutral by a partly filled plane, or with a warning of a field, did no better than predicting no change, and those with a gap of over 6 eV were about 1.2 eV off. The work and the dipole are unchecked. About a fifth of the library was added after this comparison: most of its magnets, ordered alloys and semimetals, every crystal of over 24 atoms, and those with Pr, Nd or a noble gas.", "properties": {"valence offset": {"bar": "missed, with a mean error in a change of 0.92 eV, against a bar of 0.35 and 1.76 for predicting no change", "least_change_taken_as_resolved": "0.95 eV"}, "conduction offset": {"bar": "missed, with a mean error in a change of 0.70 eV, against a bar of 0.35 and 1.42 for predicting no change", "least_change_taken_as_resolved": "0.95 eV"}}}, "warnings": ["Nothing tests how far the two crystals would react in time, or whether this interface could be grown. Other faces, endings or oxygen contents can give very different values."], "substrate": {"formula": "MgF2", "space_group": "P4_2/mnm", "lattice_lengths_A": [4.586, 4.586, 3.027], "face": "(100)", "cells_in_the_ending": 1, "outer_planes_before_relaxing": "F, Mg at 0.9 Å, F at 1.8 Å, F at 2.3 Å", "on_the_relaxed_bare_face": "each element's outermost atom lies at a depth of 0.0 Å for F and 1.0 Å for Mg", "hse06_gap_eV": 9.63, "r2scan_rvv10_gap_without_spin_orbit_coupling_eV": 8.14, "spin_orbit_coupling_included": false, "bare_ionisation_energy_eV": 11.62, "bare_electron_affinity_eV": 1.99}, "film": {"formula": "BaMg2As2", "space_group": "P-3m1", "lattice_lengths_A": [4.468, 4.468, 7.729], "face": "(0001)", "cells_in_the_ending": 1, "outer_planes_before_relaxing": "Mg, As at 0.8 Å, Ba at 2.9 Å", "on_the_relaxed_bare_face": "each element's outermost atom lies at a depth of 0.0 Å for Mg, 0.6 Å for As and 2.8 Å for Ba", "note": "The lattice lengths are the unstrained crystal's, and the bare levels the strained film's.", "hse06_gap_eV": 1.57, "r2scan_rvv10_gap_without_spin_orbit_coupling_eV": 1.4, "spin_orbit_coupling_included": true, "bare_ionisation_energy_eV": 4.27, "bare_electron_affinity_eV": 2.69}, "fit": "4 cells of BaMg₂As₂(0001) on 5 of MgF₂(100), with [11-20] along [010], in 69.4 Å² and 180 atoms; the film is strained by +2.6% and −2.2% in the plane and +0.1% along its normal", "values": {"valence_offset_eV": 6.93, "conduction_offset_eV": -1.12, "work_of_separation_J_per_m2": 0.53, "shortest_distance_across_A": 2.01, "interface_dipole_eV": -0.42, "alignment": "straddling (type I), with the lower conduction edge in BaMg₂As₂ and the higher valence edge in BaMg₂As₂"}, "standard_errors": {}, "definitions": {"valence_offset_eV": "The film's valence edge less the substrate's.", "conduction_offset_eV": "The film's conduction edge less the substrate's.", "work_of_separation_J_per_m2": "The energy to part the interface into two relaxed slabs, with the film still strained.", "shortest_distance_across_A": "The shortest distance between an atom of the substrate and one of the film.", "interface_dipole_eV": "How far joining raises the film's levels against the substrate's, from where a common vacuum level puts them."}, "search": ["the learned potential PET-MAD, with D3's dispersion, relaxed 32 placings, and has a work of separation of 0.62 J/m² for this one", "MgF₂ ends, before relaxing and in one cell of its face, in F, Mg at 0.9 Å, F at 1.8 Å, F at 2.3 Å", "BaMg₂As₂ ends, before relaxing and in one cell of its face, in Mg, As at 0.8 Å, Ba at 2.9 Å"], "other_endings": [], "bonding": "shortest distance across 2.01 Å (Mg–F, the film's atom first); contacts within 1.17 times their covalent radii and 0.7 Å of both atoms' shortest: Mg–F 5.8 per nm² at 2.01–2.10 Å, As–Mg 2.9 per nm² at 3.00–3.02 Å", "structure": {"cell_A": [[0.0, 4.586, 0.0], [-15.133, 0.0, 0.0], [0.0, 0.0, 56.0]], "symbols": "F Mg F F Mg F F Mg F F Mg F F Mg F F Mg F F Mg F F Mg F F Mg F F Mg F F Mg F F Mg F F Mg F F Mg F F Mg F F Mg F F Mg F F Mg F F Mg F F Mg F F Mg F F Mg F F Mg F F Mg F F Mg F F Mg F F Mg F F Mg F F Mg F F Mg F F Mg F F Mg F F Mg F F Mg F F Mg F F Mg F F Mg F F Mg F F Mg F F Mg F Mg As Ba As Mg Mg As Ba As Mg Mg As Ba As Mg Mg As Ba As Mg Mg As Ba As Mg Mg As Ba As Mg Mg As Ba As Mg Mg As Ba As Mg Mg As Ba As Mg Mg As Ba As Mg Mg As Ba As Mg Mg As Ba As Mg", "substrate_atoms": 120, "positions_from_the_learned_potential_A": [[-12.11, 1.64, 7.5], [-10.59, 2.24, 8.49], [-12.11, 3.31, 9.33], [-10.59, 0.95, 9.94], [-12.11, 0.0, 10.82], [-10.59, 3.66, 11.71], [-12.11, 1.37, 12.23], [-10.59, 2.29, 13.13], [-12.11, 3.2, 14.04], [-10.59, 0.9, 14.52], [-12.11, 0.0, 15.43], [-10.59, 3.68, 16.33], [-12.11, 1.39, 16.81], [-10.59, 2.29, 17.72], [-12.11, 3.2, 18.62], [-10.59, 0.9, 19.11], [-12.11, 0.0, 20.01], [-10.59, 3.68, 20.92], [-12.06, 1.34, 21.42], [-10.56, 2.34, 22.31], [-12.19, 3.21, 23.06], [-10.56, 1.06, 23.81], [-12.06, 4.58, 24.35], [-10.77, 3.53, 25.23], [-9.08, 1.64, 7.5], [-7.57, 2.24, 8.49], [-9.08, 3.31, 9.33], [-7.57, 0.95, 9.94], [-9.08, 0.0, 10.82], [-7.57, 3.66, 11.71], [-9.08, 1.37, 12.23], [-7.57, 2.29, 13.13], [-9.08, 3.2, 14.04], [-7.57, 0.9, 14.52], [-9.08, 0.0, 15.43], [-7.57, 3.68, 16.33], [-9.08, 1.39, 16.81], [-7.57, 2.29, 17.72], [-9.08, 3.2, 18.62], [-7.57, 0.9, 19.11], [-9.08, 0.0, 20.01], [-7.55, 3.66, 20.93], [-9.06, 1.36, 21.47], [-7.58, 2.3, 22.35], [-9.06, 3.32, 23.19], [-7.64, 1.04, 23.96], [-9.2, 4.56, 24.8], [-7.63, 3.61, 25.54], [-6.05, 1.64, 7.5], [-4.54, 2.24, 8.49], [-6.05, 3.31, 9.33], [-4.54, 0.95, 9.94], [-6.05, 0.0, 10.82], [-4.54, 3.66, 11.71], [-6.05, 1.37, 12.23], [-4.54, 2.29, 13.13], [-6.05, 3.2, 14.04], [-4.54, 0.9, 14.52], [-6.05, 0.0, 15.43], [-4.54, 3.68, 16.33], [-6.05, 1.39, 16.81], [-4.54, 2.29, 17.72], [-6.05, 3.2, 18.62], [-4.54, 0.9, 19.11], [-6.05, 0.0, 20.01], [-4.53, 3.67, 20.96], [-6.05, 1.32, 21.53], [-4.52, 2.29, 22.38], [-6.05, 3.21, 23.24], [-4.52, 0.99, 23.9], [-6.13, 4.57, 24.56], [-4.71, 4.07, 25.77], [-3.03, 1.64, 7.5], [-1.51, 2.24, 8.49], [-3.03, 3.31, 9.33], [-1.51, 0.95, 9.94], [-3.03, 0.0, 10.82], [-1.51, 3.66, 11.71], [-3.03, 1.37, 12.23], [-1.51, 2.29, 13.13], [-3.03, 3.2, 14.04], [-1.51, 0.9, 14.52], [-3.03, 0.0, 15.43], [-1.51, 3.68, 16.33], [-3.03, 1.39, 16.81], [-1.51, 2.29, 17.72], [-3.03, 3.2, 18.62], [-1.51, 0.9, 19.11], [-3.03, 0.0, 20.01], [-1.52, 3.68, 20.98], [-3.01, 1.36, 21.51], [-1.53, 2.31, 22.4], [-3.03, 3.23, 23.4], [-1.48, 0.96, 23.97], [-2.94, 4.54, 24.95], [-1.18, 3.39, 25.46], [-0.0, 1.64, 7.5], [-13.62, 2.24, 8.49], [-0.0, 3.31, 9.33], [-13.62, 0.95, 9.94], [-0.0, 0.0, 10.82], [-13.62, 3.66, 11.71], [-15.13, 1.37, 12.23], [-13.62, 2.29, 13.13], [0.0, 3.2, 14.04], [-13.62, 0.9, 14.52], [0.0, 0.0, 15.43], [-13.62, 3.68, 16.33], [0.0, 1.39, 16.81], [-13.62, 2.29, 17.72], [0.0, 3.2, 18.62], [-13.62, 0.9, 19.11], [0.0, 0.0, 20.01], [-13.63, 3.68, 20.88], [-0.07, 1.35, 21.43], [-13.64, 2.26, 22.16], [-15.05, 3.2, 23.19], [-13.63, 0.93, 23.57], [-15.03, 4.55, 24.56], [-13.42, 4.53, 25.73], [-13.56, 2.63, 48.5], [-12.32, 0.34, 47.92], [-14.84, 0.34, 45.73], [-13.59, 2.63, 43.62], [-12.36, 0.34, 42.82], [-13.57, 2.63, 40.92], [-12.33, 0.34, 40.13], [-14.86, 0.34, 38.01], [-13.59, 2.63, 35.89], [-12.36, 0.34, 35.09], [-13.57, 2.63, 33.19], [-12.33, 0.34, 32.39], [-14.91, 0.35, 30.29], [-13.67, 2.62, 28.36], [-12.5, 0.31, 27.52], [-9.78, 0.34, 48.5], [-8.54, 2.63, 47.92], [-11.06, 2.64, 45.73], [-9.81, 0.34, 43.62], [-8.57, 2.63, 42.82], [-9.79, 0.34, 40.92], [-8.55, 2.63, 40.13], [-11.07, 2.63, 38.01], [-9.81, 0.34, 35.89], [-8.57, 2.63, 35.09], [-9.79, 0.34, 33.19], [-8.55, 2.63, 32.39], [-11.03, 2.66, 30.15], [-9.78, 0.54, 27.78], [-8.39, 2.84, 27.31], [-5.99, 2.63, 48.5], [-4.76, 0.34, 47.92], [-7.27, 0.34, 45.73], [-6.03, 2.63, 43.62], [-4.79, 0.34, 42.82], [-6.01, 2.63, 40.92], [-4.77, 0.34, 40.13], [-7.29, 0.34, 38.01], [-6.03, 2.63, 35.89], [-4.79, 0.34, 35.09], [-6.01, 2.63, 33.19], [-4.77, 0.34, 32.39], [-7.36, 0.31, 30.28], [-6.04, 2.51, 28.4], [-4.84, 0.19, 27.65], [-2.21, 0.34, 48.5], [-0.97, 2.63, 47.92], [-3.49, 2.64, 45.73], [-2.24, 0.34, 43.62], [-1.01, 2.63, 42.82], [-2.22, 0.34, 40.92], [-0.98, 2.63, 40.13], [-3.51, 2.63, 38.01], [-2.24, 0.34, 35.89], [-1.01, 2.63, 35.09], [-2.22, 0.34, 33.19], [-0.98, 2.63, 32.39], [-3.49, 2.62, 30.28], [-2.27, 0.53, 27.87], [-1.0, 2.82, 27.38]], "relaxed_positions_A": [[-12.11, 1.64, 7.5], [-10.59, 2.24, 8.49], [-12.11, 3.31, 9.33], [-10.59, 0.95, 9.94], [-12.11, 0.0, 10.82], [-10.59, 3.66, 11.71], [-12.11, 1.37, 12.23], [-10.59, 2.29, 13.13], [-12.11, 3.2, 14.04], [-10.59, 0.9, 14.52], [-12.11, 0.0, 15.43], [-10.59, 3.68, 16.33], [-12.11, 1.39, 16.81], [-10.59, 2.29, 17.72], [-12.11, 3.2, 18.62], [-10.59, 0.9, 19.11], [-12.11, 0.0, 20.01], [-10.59, 3.66, 20.88], [-12.07, 1.35, 21.41], [-10.55, 2.36, 22.33], [-12.19, 3.26, 23.02], [-10.56, 1.05, 23.77], [-12.06, 4.59, 24.36], [-10.76, 3.48, 25.15], [-9.08, 1.64, 7.5], [-7.57, 2.24, 8.49], [-9.08, 3.31, 9.33], [-7.57, 0.95, 9.94], [-9.08, 0.0, 10.82], [-7.57, 3.66, 11.71], [-9.08, 1.37, 12.23], [-7.57, 2.29, 13.13], [-9.08, 3.2, 14.04], [-7.57, 0.9, 14.52], [-9.08, 0.0, 15.43], [-7.57, 3.68, 16.33], [-9.08, 1.39, 16.81], [-7.57, 2.29, 17.72], [-9.08, 3.2, 18.62], [-7.57, 0.9, 19.11], [-9.08, 0.0, 20.01], [-7.55, 3.65, 20.9], [-9.07, 1.37, 21.44], [-7.58, 2.3, 22.36], [-9.05, 3.34, 23.15], [-7.63, 1.03, 23.92], [-9.2, 4.56, 24.82], [-7.64, 3.59, 25.5], [-6.05, 1.64, 7.5], [-4.54, 2.24, 8.49], [-6.05, 3.31, 9.33], [-4.54, 0.95, 9.94], [-6.05, 0.0, 10.82], [-4.54, 3.66, 11.71], [-6.05, 1.37, 12.23], [-4.54, 2.29, 13.13], [-6.05, 3.2, 14.04], [-4.54, 0.9, 14.52], [-6.05, 0.0, 15.43], [-4.54, 3.68, 16.33], [-6.05, 1.39, 16.81], [-4.54, 2.29, 17.72], [-6.05, 3.2, 18.62], [-4.54, 0.9, 19.11], [-6.05, 0.0, 20.01], [-4.53, 3.66, 20.94], [-6.05, 1.34, 21.49], [-4.52, 2.29, 22.39], [-6.05, 3.23, 23.2], [-4.54, 0.98, 23.86], [-6.14, 4.55, 24.58], [-4.7, 4.04, 25.74], [-3.03, 1.64, 7.5], [-1.51, 2.24, 8.49], [-3.03, 3.31, 9.33], [-1.51, 0.95, 9.94], [-3.03, 0.0, 10.82], [-1.51, 3.66, 11.71], [-3.03, 1.37, 12.23], [-1.51, 2.29, 13.13], [-3.03, 3.2, 14.04], [-1.51, 0.9, 14.52], [-3.03, 0.0, 15.43], [-1.51, 3.68, 16.33], [-3.03, 1.39, 16.81], [-1.51, 2.29, 17.72], [-3.03, 3.2, 18.62], [-1.51, 0.9, 19.11], [-3.03, 0.0, 20.01], [-1.52, 3.67, 20.96], [-3.01, 1.38, 21.49], [-1.53, 2.31, 22.43], [-3.03, 3.24, 23.38], [-1.48, 0.94, 23.94], [-2.93, 4.51, 24.98], [-1.19, 3.38, 25.43], [-0.0, 1.64, 7.5], [-13.62, 2.24, 8.49], [-0.0, 3.31, 9.33], [-13.62, 0.95, 9.94], [-0.0, 0.0, 10.82], [-13.62, 3.66, 11.71], [-15.13, 1.37, 12.23], [-13.62, 2.29, 13.13], [0.0, 3.2, 14.04], [-13.62, 0.9, 14.52], [0.0, 0.0, 15.43], [-13.62, 3.68, 16.33], [0.0, 1.39, 16.81], [-13.62, 2.29, 17.72], [0.0, 3.2, 18.62], [-13.62, 0.9, 19.11], [0.0, 0.0, 20.01], [-13.63, 3.66, 20.84], [-0.06, 1.37, 21.42], [-13.64, 2.27, 22.18], [-15.05, 3.23, 23.17], [-13.63, 0.96, 23.59], [-15.03, 4.57, 24.6], [-13.41, 4.46, 25.71], [-13.56, 2.58, 48.47], [-12.33, 0.28, 47.9], [-14.84, 0.29, 45.7], [-13.6, 2.58, 43.59], [-12.36, 0.29, 42.79], [-13.58, 2.58, 40.9], [-12.34, 0.29, 40.1], [-14.86, 0.29, 37.98], [-13.6, 2.58, 35.86], [-12.36, 0.29, 35.06], [-13.58, 2.58, 33.17], [-12.34, 0.29, 32.37], [-14.91, 0.29, 30.28], [-13.68, 2.53, 28.29], [-12.51, 0.23, 27.5], [-9.78, 0.29, 48.47], [-8.54, 2.58, 47.9], [-11.06, 2.58, 45.7], [-9.81, 0.29, 43.59], [-8.58, 2.58, 42.79], [-9.79, 0.29, 40.9], [-8.55, 2.58, 40.1], [-11.07, 2.58, 37.98], [-9.81, 0.29, 35.86], [-8.58, 2.58, 35.06], [-9.79, 0.29, 33.17], [-8.55, 2.58, 32.37], [-11.06, 2.6, 30.17], [-9.79, 0.5, 27.73], [-8.4, 2.78, 27.28], [-5.99, 2.58, 48.47], [-4.76, 0.28, 47.9], [-7.27, 0.29, 45.7], [-6.03, 2.58, 43.59], [-4.79, 0.29, 42.79], [-6.01, 2.58, 40.9], [-4.77, 0.29, 40.1], [-7.29, 0.29, 37.98], [-6.03, 2.58, 35.86], [-4.79, 0.29, 35.06], [-6.01, 2.58, 33.17], [-4.77, 0.29, 32.37], [-7.37, 0.27, 30.27], [-6.04, 2.46, 28.34], [-4.85, 0.15, 27.62], [-2.21, 0.29, 48.47], [-0.98, 2.58, 47.9], [-3.49, 2.58, 45.7], [-2.25, 0.29, 43.59], [-1.01, 2.58, 42.79], [-2.23, 0.29, 40.9], [-0.99, 2.58, 40.1], [-3.51, 2.58, 37.98], [-2.25, 0.29, 35.86], [-1.01, 2.58, 35.06], [-2.23, 0.29, 33.17], [-0.99, 2.58, 32.37], [-3.5, 2.58, 30.29], [-2.28, 0.48, 27.85], [-1.01, 2.76, 27.35]], "largest_force_eV_per_A": 0.012}, "run_times": ["structure search with the learned potential PET-MAD and D3 (180 atoms): 248 s on 16 vCPUs (Intel Xeon).", "r²SCAN+rVV10 potentials and edges of a bulk crystal in our DFT code, 2 runs (5 to 6 atoms): 3 to 4 s each on 16 vCPUs (AMD EPYC).", "HSE06 band edges of a bulk crystal in our DFT code, 2 runs (5 to 6 atoms): 5 to 6 s each on 16 vCPUs (AMD EPYC, Intel Xeon).", "r²SCAN+rVV10 relaxation of a slab in our DFT code, 3 runs (60 to 180 atoms): 63 to 1,140 s each on 16 vCPUs (AMD EPYC).", "r²SCAN+rVV10 single point of a slab in our DFT code, 3 runs (60 to 180 atoms): 66 to 271 s each on 16 vCPUs (AMD EPYC)."]}